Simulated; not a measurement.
{"formula": "Sr3Rh7Si2", "space_group": "R-3m", "property": "plasma frequency and Fermi velocity", "method": {"name": "r²SCAN", "program": "The DFT code and BoltzTraP2 26.3.1", "known_error": "In our tests on 28 metals, its plasma frequencies missed the measured ones by 13% in the median and were mostly too high, most of all in the magnets Fe and FeSn, at 1.7 and 2.6 times the measured."}, "notes": ["BoltzTraP2 interpolated the bands from 826 irreducible k-points. The sums over the Fermi surface are at 300 K, without spin–orbit coupling. The plasma frequency is Drude's, unscreened. All electrons are taken to have one mean free path λ, which isn't calculated. Correlations that make electrons heavier are left out."], "values": {"plasma_frequency_eV": 2.85, "rms_fermi_velocity_1e5_m_per_s": 3.01, "resistivity_times_mean_free_path_1e-16_ohm_m2": 20.3, "lowest_plasma_frequency_eV": 2.75, "highest_plasma_frequency_eV": 3.05, "resistivity_times_mean_free_path_along_best_axis_1e-16_ohm_m2": 17.6, "resistivity_times_mean_free_path_along_worst_axis_1e-16_ohm_m2": 22.1}, "structure": {"cell": {"a": 5.603, "c": 23.82}, "sites": [["Sr", "3a", 0, 0, 0], ["Sr", "6c", 0, 0, 0.1411], ["Rh", "3b", 0, 0, 0.5], ["Rh", "18h", 0.1634, 0.8366, 0.4063], ["Si", "6c", 0, 0, 0.3324]], "relaxed_in": "r²SCAN", "starting_structure": "a guess, made by putting other elements into another crystal's structure, and relaxing or resizing it with learned potentials"}, "ground_state": {"method": "r²SCAN", "program": "dft", "energy_above_hull_meV_per_atom": 0, "magnetic_order": "none"}, "notes_on_the_results": {"notes": ["The plasma frequency is 2.75 eV in the ab plane and 3.05 along c, with a root mean square of 2.85. On their own k-mesh, these sums have 0.62 states per eV and atom at the Fermi level.", "The resistivity times λ is 22.1 × 10⁻¹⁶ Ω m² in the ab plane and 17.6 along c, with a harmonic mean of 20.3."]}, "run_times": {"this_property": ["r²SCAN single point with band energies (12 atoms, 196 k-points, bands at 48 k-points): 23 s on 4 vCPUs (AMD EPYC).", "r²SCAN single point with band energies, 6 runs (12 atoms, 196 k-points): from 11 s (bands at 132 k-points) to 24 s (bands at 320 k-points) on 16 vCPUs (AMD EPYC), summing to 2.1 min.", "BoltzTraP2, band interpolation and Boltzmann transport, 4 runs (12 atoms): from 4 s (8 bands, 48 irreducible k-points) to 10 s (8 bands, 826 irreducible k-points) on 4 vCPUs (AMD EPYC), summing to 23 s.", "Together these used 36 vCPU-minutes."]}}